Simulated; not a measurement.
{"formula": "Hf6Ge2B", "space_group": "P-62m", "property": "Bader charges", "method": {"name": "r²SCAN, with Bader's analysis of the density", "program": "our DFT code", "known_error": "In our tests on over 100 crystals, our DFT code's and VASP's mean charges of an element differed by 0.01 e in the median, and by about 0.3 e at most, in perchlorates, where our DFT code's match a calculation with all the electrons."}, "notes": ["Sites are numbered by element in the order of the structure's list, and are given only where an element's atoms differ by 0.05 e or more.", "A Bader charge is not an oxidation state: in a salt it's usually smaller, and in an alloy it also counts how the atoms share the space.", "Our own script averages the atoms' charges, and gives any maximum of the density on a bond between two like atoms of a non-metal or metalloid to those atoms.", "Electrons between the atoms, as in an electride, count as an atom's unless the density has a maximum there.", "The values leave out spin–orbit coupling."], "structure": {"cell": {"a": 7.279, "c": 3.57}, "sites": [["Hf", "3f", 0.2379, 0, 0], ["Hf", "3g", 0.597, 0, 0.5], ["Ge", "2c", "1/3", "2/3", 0], ["B", "1b", 0, 0, 0.5]], "relaxed_in": "r²SCAN", "starting_structure": "a guess, made by putting other elements into another crystal's structure, and relaxing or resizing it with learned potentials"}, "values": {"mean_charges_e": {"Hf": 0.96, "Ge": -1.86, "B": -2.06}, "charges_of_unlike_sites_e": {"Hf1": 0.88, "Hf2": 1.04}, "mean_basin_volumes_Å3": {"Hf": 16.8, "Ge": 23.6, "B": 16.0}}, "ground_state": {"method": "r²SCAN", "program": "our DFT code", "energy_above_hull_meV_per_atom": 24, "magnetic_order": "none"}, "run_times": {"this_property": ["Our DFT code, r²SCAN single point with Bader charges (9 atoms, 686 k-points): 79 s on 4 vCPUs (Intel Xeon)."]}}